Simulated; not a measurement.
{"formula": "RbTe3O6F", "space_group": "R-3", "property": "orbital make-up of the electronic states", "method": {"name": "r²SCAN, with Löwdin's projections of the states", "program": "our DFT code", "known_error": "In our tests on 61 crystals, our DFT code and VASP agreed within 0.05 eV on a centre and 1 point on a share nine times in ten, but another choice of orbitals often changes a share by 10 to 60% of itself, and typically moves a centre by 0.1 eV, or by 0.3 for an early metal's d and 0.7 for a metal's p."}, "notes": ["Our DFT code projects the states on free atoms' orbitals, made orthogonal by Löwdin's method, and our own script averages over energy, so counts and shares are approximate.", "A shell's centre is the mean energy of the middle 80% of its filled states, over all its element's atoms, and its marks are the means around their 10% and 90% points. Its count includes its share of the bonds, so a formally empty shell has one too.", "What a shell has below the lowest energy that is counted, as in the 2s bands of N, O and F, is left out, so its count can be short.", "Energies are from the valence-band top, and states are counted down to −12 eV, or −17 for Rb 4p and Te 5s. A shell may have gaps between its marks, so its centre is a mean and needn't be a level. Weight in a distant band can pull a mark far out, and the centre too.", "The shares of the highest filled and the lowest empty state are means over any states that are degenerate with them. Those within 0.3 eV can differ, since a flatter band nearby can outweigh that state.", "The rest of the states lies in shells that aren't named, such as most elements' outer s, or in no orbital, as between the atoms. Most metals' empty p shells aren't projected on, so their neighbours' counts and shares take in part of that weight.", "These states are calculated without spin–orbit coupling, which would split Rb 4p and Te 5p.", "The remaining notes are on the crystal's structure and ground state.", "The gap in r²SCAN is typically 20 to 30% too narrow, by our tests."], "structure": {"cell": {"a": 9.496, "c": 14.714}, "sites": [["Rb", "6c", 0, 0, 0.1529], ["Te", "18f", 0.0166, 0.2646, 0.6305], ["O", "18f", 0.0309, 0.4732, 0.6234], ["O", "18f", 0.0347, 0.5701, 0.9237], ["F", "6c", 0, 0, 0.3456]], "relaxed_in": "r²SCAN", "starting_structure": "a guess, made by putting other elements into another crystal's structure, and relaxing or resizing it with learned potentials"}, "values": {"filled_shells": {"Rb 4p": {"electrons_per_atom": 6.0, "centre_eV": -8.84, "lower_mark_eV": -8.9, "upper_mark_eV": -8.7}, "Te 5s": {"electrons_per_atom": 1.4, "centre_eV": -8.32, "lower_mark_eV": -11.5, "upper_mark_eV": -0.8}, "Te 5p": {"electrons_per_atom": 1.9, "centre_eV": -4.39, "lower_mark_eV": -6.8, "upper_mark_eV": -0.9}, "O 2p": {"electrons_per_atom": 5.0, "centre_eV": -2.8, "lower_mark_eV": -6.7, "upper_mark_eV": -0.9}, "F 2p": {"electrons_per_atom": 5.7, "centre_eV": -3.56, "lower_mark_eV": -5.6, "upper_mark_eV": -1.9}}, "shares_within_0.3_eV_of_the_valence_band_top_percent": {"O 2p": 61, "Te 5p": 17, "Te 5s": 14, "F 2p": 5, "the rest": 3}, "shares_within_0.3_eV_of_the_conduction_band_bottom_percent": {"Te 5p": 62, "O 2p": 15, "Te 5s": 3, "F 2p": 2, "the rest": 18}, "shares_of_the_highest_filled_state_percent": {"O 2p": 66, "Te 5p": 14, "Te 5s": 13, "F 2p": 3, "the rest": 3}, "shares_of_the_lowest_empty_state_percent": {"Te 5p": 53, "O 2p": 23, "Te 5s": 5, "the rest": 19}}, "ground_state": {"method": "r²SCAN", "program": "our DFT code", "energy_above_hull_meV_per_atom": 0, "magnetic_order": "none"}, "notes_on_the_results": {"notes": ["The highest energy at which Rb 4p holds most of the states is −8.69 eV, with no empty range between that and the next filled states."]}, "run_times": {"this_property": ["Our DFT code, r²SCAN single point with density of states (22 atoms, 4×4×4 k-mesh, 8×8×8 k-mesh for the density of states): 48 s on 16 vCPUs (Intel Xeon)."]}}